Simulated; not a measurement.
{"material": "Fm-3m LaTe(100) on P-4m2 AlInAs₂(100) [zincblende (110)]", "family": "metals on semiconductors and insulators", "design": {"substrate": "AlInAs2", "film": "LaTe", "fit": 1}, "method": "One abrupt interface between two stoichiometric slabs in vacuum, at 0 K, with the film strained to the substrate. Indices are on the axes of each space group's standard setting. Each crystal was relaxed beforehand in r²SCAN+rVV10 in VASP. The learned potential PET-MAD ranked its faces and endings, and with D3 chose the arrangement, and but for magnetic metals and some other magnets set the film's thinning and inner displacements and each slab's far face, which DFT holds as they are. r²SCAN+rVV10 in our DFT code (PAW, 480 eV, dipole correction) relaxed up to 6 Å on each side of the interface, and the same atoms of each slab alone, for up to three pairs of endings. The values are those of the pair with the highest work of separation less the cost of its two cuts, which is the potential's less what the bare slabs gain in DFT. Band edges are those of the unstrained bulk crystals in HSE06, plus any spin–orbit shift from r²SCAN in VASP, lined up by the atoms' potentials in each slab's middle, and followed to the interface along any field there.", "check_against_measurements": {"summary": "The barriers were compared with published measurements on 249 pairs, whatever face was measured and with a pair's two barriers related by its measured gap, and were 0.45 eV off for electrons and 0.53 for holes (root mean square), with the largest misses on wide gaps. Their differences between two substrates under one metal beat predicting none, though for electrons only narrowly without the gaps of over 5 eV, but those between two metals on one substrate didn't: they were 0.44 eV off against 0.38, though 70% of those measured at 0.2 eV or more had the right sign. The works were compared with those of 62 pairs, mostly from liquid drops on ceramics or glass and then raised by 28% (the median by which the solid metals' calculated surface energies exceed their liquids' measured surface tensions), and were 0.76 J/m² too high on average, most of all on nitrides, SiC and diamond, and their differences were worse than predicting none (1.04 against 0.54 J/m²). The dipole is unchecked. Where two metals' barriers were calculated to differ by 0.65 eV or more, the measured difference was typically a third of that, so a ranking of metals is the calculation's, and may not hold in real contacts. The 25 electron barriers that were calculated at 0.6 eV or less, with 1.5 eV or more for holes, were 0.5 eV too low on average. About a fifth of the library was added after this comparison: most of its magnets, ordered alloys and semimetals, every crystal of over 24 atoms, and those with Pr, Nd or a noble gas. Eleven electron barriers with those metals, seven of them Cr's, were then 0.77 eV off, or 0.43 without Cr on BN, which was 2.2 eV too low. Three more were stopped unfinished.", "properties": {"electron barrier": {"bar": "missed, with an error in a change of substrate of 0.63 eV, against a bar of 0.40 and 1.31 for predicting no change", "least_change_taken_as_resolved": "0.65 eV"}, "hole barrier": {"bar": "missed, with an error in a change of substrate of 0.80 eV, against a bar of 0.40 and 1.71 for predicting no change", "least_change_taken_as_resolved": "0.8 eV"}}, "failed": {"a barrier's change between two metals on one substrate": "an error of 0.44 eV, against a bar of 0.40 and 0.38 for predicting no change", "work of separation": "an error in a change of 1.04 J/m², against a bar of 0.45 and 0.54 for predicting no change"}}, "known_limit": "Against measurements of liquid metals on crystals with a gap, this method's works of separation did worse than predicting no change. They are those of ideal, clean faces, and can be many times the measured ones, above all on diamond, SiC and nitrides.", "warnings": ["Under this face, AlInAs₂'s ordered cell has planes with unlike shares of In and Al, where a random alloy's are alike. So its bare levels and the values belong to this ordering and ending, and needn't be the alloy's.", "AlInAs₂ is a small ordered cell, which stands for a crystal whose mixed atoms are usually disordered. Its gap and band edges may differ from a random one's by a few tenths of an eV.", "Nothing tests how far the two crystals would react in time, or whether this interface could be grown. Other faces, endings or oxygen contents can give very different values."], "caution": "Some of these results are doubtful; see the notes after them.", "substrate": {"formula": "AlInAs2", "space_group": "P-4m2", "lattice_lengths_A": [4.14, 4.14, 5.898], "face": "(100)", "cells_in_the_ending": 1, "outer_planes_before_relaxing": "InAs, AlAs at 2.1 Å", "on_the_relaxed_bare_face": "each element's outermost atom lies at a depth of 0.0 Å for As, 0.7 Å for In and 2.2 Å for Al", "hse06_gap_eV": 1.4, "r2scan_rvv10_gap_without_spin_orbit_coupling_eV": 1.22, "spin_orbit_coupling_included": true, "bare_ionisation_energy_eV": 5.33, "bare_electron_affinity_eV": 3.93}, "film": {"formula": "LaTe", "space_group": "Fm-3m", "lattice_lengths_A": [6.466, 6.466, 6.466], "face": "(100)", "cells_in_the_ending": 1, "outer_planes_before_relaxing": "LaTe, LaTe at 3.2 Å", "on_the_relaxed_bare_face": "each element's outermost atom lies at a depth of 0.0 Å for Te and 0.5 Å for La", "note": "The lattice lengths are the unstrained crystal's, and the bare levels the strained film's.", "bare_work_function_eV": 2.95}, "fit": "6 cells of LaTe(100) on 5 of AlInAs₂(100), with [01-3] along [02-1], in 122.1 Å² and 168 atoms; the film is strained by +1.2% and −3.9% in the plane and +0.5% along its normal", "values": {"electron_barrier_eV": 0.74, "hole_barrier_eV": 0.65, "work_of_separation_J_per_m2": 0.98, "shortest_distance_across_A": 2.89, "interface_dipole_eV": -1.73}, "standard_errors": {}, "definitions": {"electron_barrier_eV": "The substrate's conduction edge less the Fermi level.", "hole_barrier_eV": "The Fermi level less the substrate's valence edge.", "work_of_separation_J_per_m2": "The energy to part the interface into two relaxed slabs, with the film still strained.", "shortest_distance_across_A": "The shortest distance between an atom of the substrate and one of the film.", "interface_dipole_eV": "How far joining raises the film's levels against the substrate's, from where a common vacuum level puts them."}, "search": ["the learned potential PET-MAD, with D3's dispersion, relaxed 32 placings of 2 pairs of endings, and has a work of separation of 0.92 J/m² for this one", "AlInAs₂ ends, before relaxing and in one cell of its face, in InAs, AlAs at 2.1 Å", "LaTe ends, before relaxing and in one cell of its face, in LaTe, LaTe at 3.2 Å", "AlInAs₂'s indices are on its ordered cell's axes, and its (100) is the (110) face of its parent zincblende"], "other_endings": ["in the same DFT with AlInAs₂ ending in AlAs, InAs at 2.1 Å, which ranks 0.16 J/m² behind: electron barrier 0.69 eV, hole barrier 0.70 eV, dipole −1.80 eV and work of separation 0.81 J/m², with a bare ionisation energy of 5.45 eV for AlInAs₂ and La–As nearest across (its joined cell's furthest atom, of La, moved 1.09 Å)"], "bonding": "shortest distance across 2.89 Å (La–As, the film's atom first); contacts within 1.17 times their covalent radii and 0.7 Å of both atoms' shortest: La–As 7.4 per nm² at 2.89–3.21 Å, La–In 4.9 per nm² at 3.07–3.45 Å, Te–In 0.8 per nm² at 3.17 Å", "structure": {"cell_A": [[-8.28, 5.898, 0.0], [-4.14, -11.796, 0.0], [0.0, 0.0, 50.4]], "symbols": "Al As In As Al As In As Al As In As Al As In As Al As In As Al As In As Al As In As Al As In As Al As In As Al As In As Al As In As Al As In As Al As In As Al As In As Al As In As Al As In As Al As In As Al As In As Al As In As Al As In As Al As In As Al As In As Al As In As Al As In As Al As In As Al As In As Al As In As Al As In As Al As In As Al As In As La Te La Te La Te La Te La Te La Te La Te La Te La Te La Te La Te La Te La Te La Te La Te La Te La Te La Te La Te La Te La Te La Te La Te La Te", "substrate_atoms": 120, "positions_from_the_learned_potential_A": [[-6.21, -3.34, 7.83], [-8.28, -4.43, 7.09], [-8.28, -5.86, 9.32], [-6.21, -1.58, 9.5], [-6.21, -2.97, 11.54], [-8.28, -4.32, 11.48], [-8.28, -5.9, 13.58], [-6.21, -1.6, 13.58], [-6.21, -2.95, 15.65], [-8.28, -4.3, 15.65], [-8.28, -5.9, 17.72], [-6.21, -1.6, 17.72], [-6.21, -2.95, 19.79], [-8.28, -4.3, 19.79], [-8.28, -5.9, 21.86], [-6.21, -1.6, 21.86], [-6.21, -2.95, 23.93], [-8.28, -4.3, 23.93], [-8.29, -5.93, 25.96], [-6.17, -1.6, 25.98], [-6.13, -2.9, 28.06], [-8.23, -4.22, 27.94], [-8.36, -5.57, 30.14], [-6.02, -1.43, 30.12], [-6.21, 2.56, 7.83], [-8.28, 1.47, 7.09], [-8.28, 0.03, 9.32], [-6.21, 4.32, 9.5], [-6.21, 2.93, 11.54], [-8.28, 1.58, 11.48], [-8.28, 0.0, 13.58], [-6.21, 4.3, 13.58], [-6.21, 2.95, 15.65], [-8.28, 1.6, 15.65], [-8.28, 0.0, 17.72], [-6.21, 4.3, 17.72], [-6.21, 2.95, 19.79], [-8.28, 1.6, 19.79], [-8.28, 0.0, 21.86], [-6.21, 4.3, 21.86], [-6.21, 2.95, 23.93], [-8.28, 1.6, 23.93], [-8.24, -0.0, 26.0], [-6.23, 4.27, 26.02], [-6.18, 2.99, 28.14], [-8.26, 1.57, 28.14], [-8.39, -0.31, 29.94], [-6.23, 4.42, 30.13], [-2.07, -3.34, 7.83], [-4.14, -4.43, 7.09], [-4.14, -5.86, 9.32], [-2.07, -1.58, 9.5], [-2.07, -2.97, 11.54], [-4.14, -4.32, 11.48], [-4.14, -5.9, 13.58], [-2.07, -1.6, 13.58], [-2.07, -2.95, 15.65], [-4.14, -4.3, 15.65], [-4.14, -5.9, 17.72], [-2.07, -1.6, 17.72], [-2.07, -2.95, 19.79], [-4.14, -4.3, 19.79], [-4.14, -5.9, 21.86], [-2.07, -1.6, 21.86], [-2.07, -2.95, 23.93], [-4.14, -4.3, 23.93], [-4.17, -5.85, 26.04], [-2.08, -1.64, 25.99], [-2.09, -3.02, 28.01], [-4.16, -4.4, 28.29], [-4.33, -6.44, 30.45], [-1.88, -1.77, 30.06], [-6.21, -9.24, 7.83], [-4.14, 1.47, 7.09], [-4.14, 0.03, 9.32], [-6.21, -7.48, 9.5], [-6.21, -8.86, 11.54], [-4.14, 1.58, 11.48], [-4.14, 0.0, 13.58], [-6.21, -7.5, 13.58], [-6.21, -8.85, 15.65], [-4.14, 1.6, 15.65], [-4.14, 0.0, 17.72], [-6.21, -7.5, 17.72], [-6.21, -8.85, 19.79], [-4.14, 1.6, 19.79], [-4.14, 0.0, 21.86], [-6.21, -7.5, 21.86], [-6.21, -8.85, 23.93], [-4.14, 1.6, 23.93], [-4.12, 0.0, 25.99], [-6.21, -7.48, 26.01], [-6.3, -8.8, 28.09], [-4.15, 1.58, 28.05], [-3.77, 0.32, 30.32], [-6.48, -7.93, 30.39], [-10.35, -3.34, 7.83], [-4.14, -10.33, 7.09], [-4.14, -11.76, 9.32], [-10.35, -1.58, 9.5], [-10.35, -2.97, 11.54], [-4.14, -10.22, 11.48], [0.0, 0.0, 13.58], [-10.35, -1.6, 13.58], [-10.35, -2.95, 15.65], [-4.14, -10.2, 15.65], [0.0, 0.0, 17.72], [-10.35, -1.6, 17.72], [-10.35, -2.95, 19.79], [-4.14, -10.2, 19.79], [0.0, 0.0, 21.86], [-10.35, -1.6, 21.86], [-10.35, -2.95, 23.93], [-4.14, -10.2, 23.93], [-0.02, -0.03, 25.99], [-10.35, -1.54, 25.97], [-10.36, -2.98, 27.95], [-4.2, -10.13, 27.98], [-4.19, -11.52, 30.18], [-10.35, -2.0, 30.2], [-4.71, -7.21, 42.87], [-9.88, -2.29, 43.31], [-9.88, -2.3, 39.96], [-4.71, -7.21, 39.78], [-4.68, -7.22, 36.68], [-9.84, -2.3, 36.56], [-9.83, -2.29, 33.12], [-4.59, -7.21, 33.57], [-2.64, -1.31, 42.87], [-7.81, 3.6, 43.31], [-7.82, 3.6, 39.96], [-2.64, -1.32, 39.78], [-2.64, -1.32, 36.66], [-7.82, 3.6, 36.56], [-7.98, 3.83, 32.41], [-2.71, -1.32, 33.56], [-4.71, 2.62, 42.87], [-5.74, -10.16, 43.31], [-5.75, -10.16, 39.96], [-4.71, 2.62, 39.78], [-4.71, 2.61, 36.67], [-5.75, -10.16, 36.54], [-5.88, -10.07, 32.72], [-4.87, 2.63, 33.51], [-10.92, -5.24, 42.87], [-7.81, -6.23, 43.31], [-7.82, -6.23, 39.96], [-10.92, -5.25, 39.78], [-10.93, -5.25, 36.66], [-7.8, -6.24, 36.56], [-7.67, -6.39, 32.99], [-10.87, -5.23, 33.51], [-6.78, -3.28, 42.87], [-3.67, -4.26, 43.31], [-3.68, -4.27, 39.96], [-6.78, -3.28, 39.78], [-6.73, -3.31, 36.65], [-3.64, -4.27, 36.64], [-4.02, -3.35, 31.24], [-6.72, -3.34, 33.47], [-8.85, 0.66, 42.87], [-5.74, -0.33, 43.31], [-5.75, -0.33, 39.96], [-8.85, 0.65, 39.78], [-8.86, 0.67, 36.58], [-5.77, -0.33, 36.53], [-5.75, -0.32, 33.0], [-8.86, 0.77, 33.09]], "relaxed_positions_A": [[-6.21, -3.34, 7.83], [-8.28, -4.43, 7.09], [-8.28, -5.86, 9.32], [-6.21, -1.58, 9.5], [-6.21, -2.97, 11.54], [-8.28, -4.32, 11.48], [-8.28, -5.9, 13.58], [-6.21, -1.6, 13.58], [-6.21, -2.95, 15.65], [-8.28, -4.3, 15.65], [-8.28, -5.9, 17.72], [-6.21, -1.6, 17.72], [-6.21, -2.95, 19.79], [-8.28, -4.3, 19.79], [-8.28, -5.9, 21.86], [-6.21, -1.6, 21.86], [-6.21, -2.95, 23.93], [-8.28, -4.3, 23.93], [-8.29, -5.93, 25.98], [-6.19, -1.57, 25.97], [-6.14, -2.85, 28.05], [-8.23, -4.19, 27.93], [-8.4, -5.42, 30.2], [-6.08, -1.41, 30.16], [-6.21, 2.56, 7.83], [-8.28, 1.47, 7.09], [-8.28, 0.03, 9.32], [-6.21, 4.32, 9.5], [-6.21, 2.93, 11.54], [-8.28, 1.58, 11.48], [-8.28, 0.0, 13.58], [-6.21, 4.3, 13.58], [-6.21, 2.95, 15.65], [-8.28, 1.6, 15.65], [-8.28, 0.0, 17.72], [-6.21, 4.3, 17.72], [-6.21, 2.95, 19.79], [-8.28, 1.6, 19.79], [-8.28, 0.0, 21.86], [-6.21, 4.3, 21.86], [-6.21, 2.95, 23.93], [-8.28, 1.6, 23.93], [-8.26, 0.01, 26.01], [-6.23, 4.28, 26.01], [-6.19, 3.02, 28.15], [-8.29, 1.6, 28.13], [-8.46, -0.26, 29.95], [-6.19, 4.47, 30.11], [-2.07, -3.34, 7.83], [-4.14, -4.43, 7.09], [-4.14, -5.86, 9.32], [-2.07, -1.58, 9.5], [-2.07, -2.97, 11.54], [-4.14, -4.32, 11.48], [-4.14, -5.9, 13.58], [-2.07, -1.6, 13.58], [-2.07, -2.95, 15.65], [-4.14, -4.3, 15.65], [-4.14, -5.9, 17.72], [-2.07, -1.6, 17.72], [-2.07, -2.95, 19.79], [-4.14, -4.3, 19.79], [-4.14, -5.9, 21.86], [-2.07, -1.6, 21.86], [-2.07, -2.95, 23.93], [-4.14, -4.3, 23.93], [-4.2, -5.85, 26.06], [-2.08, -1.61, 25.96], [-2.12, -2.99, 27.99], [-4.18, -4.35, 28.25], [-4.37, -6.42, 30.61], [-1.9, -1.75, 30.03], [-6.21, -9.24, 7.83], [-4.14, 1.47, 7.09], [-4.14, 0.03, 9.32], [-6.21, -7.48, 9.5], [-6.21, -8.86, 11.54], [-4.14, 1.58, 11.48], [-4.14, 0.0, 13.58], [-6.21, -7.5, 13.58], [-6.21, -8.85, 15.65], [-4.14, 1.6, 15.65], [-4.14, 0.0, 17.72], [-6.21, -7.5, 17.72], [-6.21, -8.85, 19.79], [-4.14, 1.6, 19.79], [-4.14, 0.0, 21.86], [-6.21, -7.5, 21.86], [-6.21, -8.85, 23.93], [-4.14, 1.6, 23.93], [-4.13, 0.02, 26.01], [-6.22, -7.5, 26.03], [-6.32, -8.81, 28.14], [-4.18, 1.58, 28.07], [-3.78, 0.3, 30.35], [-6.53, -7.96, 30.46], [-10.35, -3.34, 7.83], [-4.14, -10.33, 7.09], [-4.14, -11.76, 9.32], [-10.35, -1.58, 9.5], [-10.35, -2.97, 11.54], [-4.14, -10.22, 11.48], [0.0, 0.0, 13.58], [-10.35, -1.6, 13.58], [-10.35, -2.95, 15.65], [-4.14, -10.2, 15.65], [0.0, 0.0, 17.72], [-10.35, -1.6, 17.72], [-10.35, -2.95, 19.79], [-4.14, -10.2, 19.79], [0.0, 0.0, 21.86], [-10.35, -1.6, 21.86], [-10.35, -2.95, 23.93], [-4.14, -10.2, 23.93], [-0.02, -0.01, 26.0], [-10.38, -1.52, 25.96], [-10.37, -2.98, 27.92], [-4.21, -10.13, 27.99], [-4.19, -11.49, 30.21], [-10.41, -2.0, 30.17], [-4.67, -7.25, 42.94], [-9.85, -2.33, 43.38], [-9.85, -2.34, 40.02], [-4.68, -7.25, 39.85], [-4.64, -7.27, 36.72], [-9.8, -2.34, 36.57], [-9.71, -2.47, 32.97], [-4.46, -7.34, 33.64], [-2.6, -1.35, 42.94], [-7.78, 3.57, 43.38], [-7.78, 3.56, 40.02], [-2.61, -1.35, 39.85], [-2.63, -1.36, 36.7], [-7.81, 3.57, 36.63], [-7.98, 3.77, 32.28], [-2.67, -1.38, 33.57], [-4.67, 2.58, 42.94], [-5.71, -10.2, 43.38], [-5.71, -10.2, 40.02], [-4.68, 2.58, 39.85], [-4.7, 2.58, 36.69], [-5.73, -10.2, 36.58], [-5.85, -10.11, 32.74], [-4.88, 2.62, 33.52], [-10.88, -5.28, 42.94], [-7.78, -6.26, 43.38], [-7.78, -6.27, 40.02], [-10.89, -5.29, 39.85], [-10.89, -5.28, 36.69], [-7.76, -6.28, 36.59], [-7.58, -6.44, 32.97], [-10.82, -5.36, 33.54], [-6.74, -3.32, 42.94], [-3.64, -4.3, 43.38], [-3.64, -4.3, 40.02], [-6.75, -3.32, 39.85], [-6.7, -3.34, 36.69], [-3.62, -4.31, 36.68], [-4.04, -3.36, 31.17], [-6.6, -3.4, 33.52], [-8.81, 0.62, 42.94], [-5.71, -0.37, 43.38], [-5.71, -0.37, 40.02], [-8.82, 0.61, 39.85], [-8.83, 0.64, 36.6], [-5.74, -0.37, 36.56], [-5.71, -0.34, 33.02], [-8.84, 0.68, 33.12]], "largest_force_eV_per_A": 0.04}, "notes_on_the_results": {"warnings": ["The joined cell has rearranged, moving an atom of La in LaTe by 2.5 Å, and another search could end elsewhere.", "The crystals have begun to react or mix, and the values include that. These atoms have lost at least half of their shortest bonds to their own crystal, and are bonded to the other: 1 La of LaTe (from Te to As)."]}, "run_times": ["structure search with the learned potential PET-MAD and D3 (168 atoms): 221 s on 16 vCPUs (Intel Xeon).", "r²SCAN+rVV10 potentials and edges of a bulk crystal in our DFT code (4 atoms): 4 s on 16 vCPUs (AMD EPYC).", "HSE06 band edges of a bulk crystal in our DFT code (4 atoms): 7 s on 16 vCPUs (AMD EPYC).", "r²SCAN+rVV10 relaxation of a slab in our DFT code, 5 runs (48 to 168 atoms): 61 to 2,066 s each on 16 vCPUs (AMD EPYC, Intel Xeon).", "r²SCAN+rVV10 single point of a slab in our DFT code, 2 runs (168 atoms): 274 to 345 s each on 60 vCPUs (Intel Xeon).", "r²SCAN+rVV10 single point of a slab in our DFT code, 3 runs (48 to 120 atoms): 56 to 428 s each on 16 vCPUs (Intel Xeon)."]}